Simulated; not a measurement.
{"material": "F-43m CdSe(110) on Fm-3m HfO₂(110)", "family": "junctions of semiconductors and insulators", "design": {"substrate": "HfO2 Fm-3m", "film": "CdSe F-43m", "fit": 1}, "method": "One abrupt interface between two stoichiometric slabs in vacuum, at 0 K, with the film strained to the substrate. Indices are on the axes of each space group's standard setting. Each crystal was relaxed beforehand in r²SCAN+rVV10 in VASP. The learned potential PET-MAD ranked its faces and endings, and with D3 chose the arrangement, and but for magnetic metals and some other magnets set the film's thinning and inner displacements and each slab's far face, which DFT holds as they are. r²SCAN+rVV10 in our DFT code (PAW, 480 eV, dipole correction) relaxed up to 6 Å on each side of the interface, and the same atoms of each slab alone, for up to three pairs of endings. The values are those of the pair with the highest work of separation less the cost of its two cuts, which is the potential's less what the bare slabs gain in DFT. Band edges are those of the unstrained bulk crystals in HSE06, plus any spin–orbit shift from r²SCAN in VASP, lined up by the atoms' potentials in each slab's middle, and followed to the interface along any field there.", "check_against_measurements": {"summary": "The valence offsets were compared with published measurements on 103 pairs, whatever face was measured, and the conduction offsets on 40, many of them derived from measured gaps. They were 0.91 and 0.93 eV off (root mean square). Half of the valence offsets were within 0.38 eV, but 19 missed by over 1 eV, and the worst by 3.9 eV. Sorted afterwards, those with a face that is said to be made neutral by a partly filled plane, or with a warning of a field, did no better than predicting no change, and those with a gap of over 6 eV were about 1.2 eV off. The work and the dipole are unchecked. About a fifth of the library was added after this comparison: most of its magnets, ordered alloys and semimetals, every crystal of over 24 atoms, and those with Pr, Nd or a noble gas.", "properties": {"valence offset": {"bar": "missed, with a mean error in a change of 0.92 eV, against a bar of 0.35 and 1.76 for predicting no change", "least_change_taken_as_resolved": "0.95 eV"}, "conduction offset": {"bar": "missed, with a mean error in a change of 0.70 eV, against a bar of 0.35 and 1.42 for predicting no change", "least_change_taken_as_resolved": "0.95 eV"}}}, "known_limit": "Our DFT code often warns that a k-mesh, which is shifted off Γ, lacks the crystal's symmetry. For 107 bulk crystals with that warning, the HSE06 gaps were within 0.1 eV of VASP's. Its effect on the slabs is untested.", "warnings": ["Nothing tests how far the two crystals would react in time, or whether this interface could be grown. Other faces, endings or oxygen contents can give very different values."], "caution": "Some of these results are doubtful; see the notes after them.", "substrate": {"formula": "HfO2", "space_group": "Fm-3m", "lattice_lengths_A": [5.038, 5.038, 5.038], "face": "(110)", "cells_in_the_ending": 1, "outer_planes_before_relaxing": "HfO₂, HfO₂ at 1.8 Å", "on_the_relaxed_bare_face": "each element's outermost atom lies at a depth of 0.0 Å for O and 0.3 Å for Hf", "hse06_gap_eV": 5.43, "r2scan_rvv10_gap_without_spin_orbit_coupling_eV": 4.29, "spin_orbit_coupling_included": true, "bare_ionisation_energy_eV": 6.61, "bare_electron_affinity_eV": 1.18}, "film": {"formula": "CdSe", "space_group": "F-43m", "lattice_lengths_A": [6.111, 6.111, 6.111], "face": "(110)", "cells_in_the_ending": 1, "outer_planes_before_relaxing": "CdSe, CdSe at 2.2 Å", "on_the_relaxed_bare_face": "each element's outermost atom lies at a depth of 0.0 Å for Se and 0.7 Å for Cd", "note": "The lattice lengths are the unstrained crystal's, and the bare levels the strained film's.", "hse06_gap_eV": 1.39, "r2scan_rvv10_gap_without_spin_orbit_coupling_eV": 1.01, "spin_orbit_coupling_included": true, "bare_ionisation_energy_eV": 6.17, "bare_electron_affinity_eV": 4.78}, "fit": "2 cells of CdSe(110) on 3 of HfO₂(110), with [001] along [1-1-2], in 53.8 Å² and 143 atoms; the film is strained by +1.0% and +1.0% in the plane and −0.9% along its normal", "values": {"valence_offset_eV": 1.93, "conduction_offset_eV": -2.11, "work_of_separation_J_per_m2": 0.77, "shortest_distance_across_A": 2.22, "interface_dipole_eV": 1.49, "alignment": "straddling (type I), with the lower conduction edge in CdSe and the higher valence edge in CdSe"}, "standard_errors": {}, "definitions": {"valence_offset_eV": "The film's valence edge less the substrate's.", "conduction_offset_eV": "The film's conduction edge less the substrate's.", "work_of_separation_J_per_m2": "The energy to part the interface into two relaxed slabs, with the film still strained.", "shortest_distance_across_A": "The shortest distance between an atom of the substrate and one of the film.", "interface_dipole_eV": "How far joining raises the film's levels against the substrate's, from where a common vacuum level puts them."}, "search": ["the learned potential PET-MAD, with D3's dispersion, relaxed 32 placings, and has a work of separation of 0.81 J/m² for this one", "HfO₂ ends, before relaxing and in one cell of its face, in HfO₂, HfO₂ at 1.8 Å", "CdSe ends, before relaxing and in one cell of its face, in CdSe, CdSe at 2.2 Å"], "other_endings": [], "bonding": "shortest distance across 2.22 Å (Cd–O, the film's atom first); contacts within 1.17 times their covalent radii and 0.7 Å of both atoms' shortest: Cd–O 5.6 per nm² at 2.22–2.32 Å, Se–Hf 3.7 per nm² at 2.73–2.77 Å", "structure": {"cell_A": [[3.562, 5.038, 0.0], [-7.125, 5.038, 0.0], [0.0, 0.0, 56.0]], "symbols": "Hf O O Hf O O Hf O O Hf O O Hf O O Hf O O Hf O O Hf O O Hf O O Hf O O Hf O O Hf O O Hf O O Hf O O Hf O O Hf O O Hf O O Hf O O Hf O O Hf O O Hf O O Hf O O Hf O O Hf O O Hf O O Hf O O Hf O O Hf O O Hf O O Hf O O Hf O O Hf O O Hf O O Cd Se Cd Se Cd Se Cd Se Cd Se Cd Se Cd Se Cd Se Cd Se Cd Se Cd Se Cd Se Cd Se Cd Se Cd Se Cd Se Cd Se Cd Se Cd Se Cd Se Cd Se Cd Se", "substrate_atoms": 99, "positions_from_the_learned_potential_A": [[0.0, 5.03, 7.58], [-1.78, 6.25, 7.33], [-5.34, 3.82, 7.33], [-1.78, 7.55, 8.98], [-3.56, 3.76, 9.15], [-3.56, 6.3, 9.15], [-3.56, 5.04, 11.0], [-1.78, 6.3, 10.93], [-5.34, 3.78, 10.93], [-1.78, 7.56, 12.72], [-3.56, 8.82, 12.72], [-0.0, 6.3, 12.72], [-3.56, 5.04, 14.5], [-1.78, 6.3, 14.5], [-1.78, 8.82, 14.5], [-1.78, 7.56, 16.28], [-3.56, 8.82, 16.28], [-3.56, 6.3, 16.28], [-3.56, 5.04, 18.06], [-1.78, 6.3, 18.06], [-1.78, 8.82, 18.06], [-1.78, 7.56, 19.84], [-3.56, 8.82, 19.84], [-3.56, 6.3, 19.84], [-3.55, 5.05, 21.56], [-1.78, 6.47, 21.67], [-5.37, 3.95, 21.69], [-1.77, 7.53, 23.52], [-3.57, 8.64, 23.57], [-3.67, 6.14, 23.38], [-3.53, 4.93, 24.98], [-1.94, 6.3, 25.22], [-5.2, 3.77, 25.23], [-3.56, 5.03, 7.58], [-5.34, 6.25, 7.33], [1.78, 3.82, 7.33], [-5.34, 7.55, 8.98], [-3.56, 8.8, 9.15], [0.0, 1.26, 9.15], [3.56, 5.04, 11.0], [-5.34, 6.3, 10.93], [1.78, 3.78, 10.93], [1.78, 2.52, 12.72], [0.0, 3.78, 12.72], [-3.56, 6.3, 12.72], [-0.0, 0.0, 14.5], [-5.34, 6.3, 14.5], [1.78, 3.78, 14.5], [1.78, 2.52, 16.28], [-0.0, 3.78, 16.28], [-0.0, 1.26, 16.28], [0.0, 0.0, 18.06], [-5.34, 6.3, 18.06], [1.78, 3.78, 18.06], [1.78, 2.52, 19.84], [0.0, 3.78, 19.84], [-0.0, 1.26, 19.84], [0.01, 0.06, 21.57], [-5.36, 6.47, 21.6], [1.8, 3.94, 21.71], [1.75, 2.49, 23.49], [-0.05, 3.63, 23.39], [0.13, 1.09, 23.43], [-3.55, 9.98, 25.12], [-5.35, 6.23, 25.41], [1.63, 3.75, 25.26], [-3.56, 10.07, 7.58], [1.78, 6.25, 7.33], [-1.78, 3.82, 7.33], [-1.78, 2.52, 8.98], [0.0, 3.76, 9.15], [0.0, 6.3, 9.15], [-0.0, 5.04, 11.0], [-1.78, 1.26, 10.93], [-1.78, 3.78, 10.93], [-1.78, 2.52, 12.72], [-3.56, 3.78, 12.72], [-0.0, 1.26, 12.72], [0.0, 5.04, 14.5], [-1.78, 1.26, 14.5], [-1.78, 3.78, 14.5], [-1.78, 2.52, 16.28], [-3.56, 3.78, 16.28], [0.0, 6.3, 16.28], [-0.0, 5.04, 18.06], [-1.78, 1.26, 18.06], [-1.78, 3.78, 18.06], [-1.78, 2.52, 19.84], [-3.56, 3.78, 19.84], [0.0, 6.3, 19.84], [-0.02, 5.04, 21.6], [-1.76, 1.43, 21.69], [-1.78, 3.98, 21.53], [-1.74, 2.41, 23.61], [-3.49, 3.61, 23.37], [-0.04, 6.16, 23.49], [-0.03, 4.98, 25.12], [1.91, 6.2, 25.17], [-1.79, 3.82, 25.27], [1.52, 4.12, 47.96], [0.44, 6.36, 48.67], [-2.31, 2.49, 46.48], [0.35, 2.47, 46.33], [1.26, 3.76, 44.18], [0.36, 6.27, 44.26], [-2.33, 2.48, 42.09], [0.33, 2.46, 42.09], [1.23, 3.74, 39.95], [0.33, 6.24, 39.95], [-2.33, 2.48, 37.81], [0.33, 2.46, 37.81], [1.23, 3.74, 35.67], [0.33, 6.24, 35.67], [-2.33, 2.48, 33.53], [0.33, 2.46, 33.53], [1.22, 3.87, 31.38], [0.31, 6.32, 31.38], [-2.33, 2.51, 29.11], [0.29, 2.32, 29.43], [1.52, 2.5, 27.18], [0.03, 5.64, 27.77], [-2.04, 6.64, 47.96], [-3.13, 8.88, 48.67], [-5.87, 5.01, 46.48], [-3.21, 4.99, 46.33], [-2.3, 6.28, 44.18], [-3.2, 8.79, 44.26], [-5.89, 5.0, 42.09], [-3.23, 4.98, 42.09], [-2.33, 6.26, 39.95], [-3.23, 8.76, 39.95], [-5.89, 5.0, 37.81], [-3.23, 4.98, 37.81], [-2.33, 6.26, 35.67], [-3.23, 8.76, 35.67], [-5.89, 5.0, 33.53], [-3.23, 4.98, 33.53], [-2.32, 6.01, 31.21], [-3.29, 8.51, 31.61], [-5.74, 4.97, 29.84], [-3.3, 5.0, 28.92], [-1.8, 7.34, 27.22], [-3.57, 9.11, 27.73]], "relaxed_positions_A": [[0.0, 5.03, 7.58], [-1.78, 6.25, 7.33], [-5.34, 3.82, 7.33], [-1.78, 7.55, 8.98], [-3.56, 3.76, 9.15], [-3.56, 6.3, 9.15], [-3.56, 5.04, 11.0], [-1.78, 6.3, 10.93], [-5.34, 3.78, 10.93], [-1.78, 7.56, 12.72], [-3.56, 8.82, 12.72], [0.0, 6.3, 12.72], [-3.56, 5.04, 14.5], [-1.78, 6.3, 14.5], [-1.78, 8.82, 14.5], [-1.78, 7.56, 16.28], [-3.56, 8.82, 16.28], [-3.56, 6.3, 16.28], [-3.56, 5.04, 18.06], [-1.78, 6.3, 18.06], [-1.78, 8.82, 18.06], [-1.78, 7.56, 19.84], [-3.56, 8.82, 19.84], [-3.56, 6.3, 19.84], [-3.55, 5.06, 21.57], [-1.79, 6.49, 21.66], [-5.36, 3.97, 21.68], [-1.78, 7.52, 23.53], [-3.6, 8.62, 23.53], [-3.65, 6.12, 23.4], [-3.53, 4.91, 24.98], [-1.94, 6.31, 25.25], [-5.24, 3.81, 25.16], [-3.56, 5.03, 7.58], [-5.34, 6.25, 7.33], [1.78, 3.82, 7.33], [-5.34, 7.55, 8.98], [-3.56, 8.8, 9.15], [0.0, 1.26, 9.15], [3.56, 5.04, 11.0], [-5.34, 6.3, 10.93], [1.78, 3.78, 10.93], [1.78, 2.52, 12.72], [0.0, 3.78, 12.72], [-3.56, 6.3, 12.72], [0.0, 0.0, 14.5], [-5.34, 6.3, 14.5], [1.78, 3.78, 14.5], [1.78, 2.52, 16.28], [0.0, 3.78, 16.28], [0.0, 1.26, 16.28], [0.0, 0.0, 18.06], [-5.34, 6.3, 18.06], [1.78, 3.78, 18.06], [1.78, 2.52, 19.84], [0.0, 3.78, 19.84], [0.0, 1.26, 19.84], [0.0, 0.05, 21.58], [-5.35, 6.5, 21.62], [1.8, 3.97, 21.66], [1.74, 2.45, 23.55], [-0.03, 3.61, 23.39], [0.13, 1.07, 23.43], [-3.56, 9.94, 25.11], [-5.35, 6.26, 25.41], [1.65, 3.76, 25.28], [-3.56, 10.07, 7.58], [1.78, 6.25, 7.33], [-1.78, 3.82, 7.33], [-1.78, 2.52, 8.98], [0.0, 3.76, 9.15], [0.0, 6.3, 9.15], [-0.0, 5.04, 11.0], [-1.78, 1.26, 10.93], [-1.78, 3.78, 10.93], [-1.78, 2.52, 12.72], [-3.56, 3.78, 12.72], [0.0, 1.26, 12.72], [0.0, 5.04, 14.5], [-1.78, 1.26, 14.5], [-1.78, 3.78, 14.5], [-1.78, 2.52, 16.28], [-3.56, 3.78, 16.28], [0.0, 6.3, 16.28], [0.0, 5.04, 18.06], [-1.78, 1.26, 18.06], [-1.78, 3.78, 18.06], [-1.78, 2.52, 19.84], [-3.56, 3.78, 19.84], [0.0, 6.3, 19.84], [-0.01, 5.05, 21.61], [-1.77, 1.46, 21.69], [-1.77, 4.0, 21.54], [-1.74, 2.42, 23.6], [-3.49, 3.6, 23.37], [-0.05, 6.15, 23.48], [-0.02, 4.99, 25.12], [1.9, 6.2, 25.16], [-1.77, 3.82, 25.25], [1.53, 4.11, 48.02], [0.44, 6.35, 48.74], [-2.31, 2.48, 46.54], [0.35, 2.46, 46.39], [1.26, 3.75, 44.24], [0.36, 6.26, 44.33], [-2.33, 2.47, 42.16], [0.33, 2.45, 42.16], [1.24, 3.73, 40.02], [0.33, 6.23, 40.01], [-2.33, 2.47, 37.87], [0.33, 2.45, 37.87], [1.24, 3.73, 35.73], [0.33, 6.23, 35.73], [-2.33, 2.47, 33.59], [0.33, 2.45, 33.59], [1.21, 3.85, 31.46], [0.31, 6.32, 31.43], [-2.33, 2.5, 29.16], [0.29, 2.33, 29.47], [1.54, 2.5, 27.22], [0.1, 5.6, 27.78], [-2.04, 6.63, 48.02], [-3.12, 8.87, 48.74], [-5.87, 5.0, 46.54], [-3.21, 4.98, 46.39], [-2.3, 6.27, 44.24], [-3.2, 8.78, 44.33], [-5.89, 4.99, 42.16], [-3.23, 4.97, 42.16], [-2.33, 6.25, 40.02], [-3.23, 8.75, 40.01], [-5.89, 4.99, 37.87], [-3.23, 4.97, 37.87], [-2.33, 6.25, 35.73], [-3.23, 8.75, 35.73], [-5.89, 4.99, 33.59], [-3.23, 4.97, 33.59], [-2.32, 6.03, 31.32], [-3.3, 8.52, 31.67], [-5.78, 4.98, 29.88], [-3.3, 4.99, 29.03], [-1.85, 7.17, 27.36], [-3.51, 9.07, 27.73]], "largest_force_eV_per_A": 0.016}, "notes_on_the_results": {"warnings": ["The joined cell has rearranged, moving an atom of Cd in CdSe by 1.3 Å, and another search could end elsewhere."]}, "run_times": ["structure search with the learned potential PET-MAD and D3 (143 atoms): 461 s on 16 vCPUs (AMD EPYC).", "r²SCAN+rVV10 potentials and edges of a bulk crystal in our DFT code, 2 runs (2 to 3 atoms): 6 to 7 s each on 16 vCPUs (Intel Xeon).", "HSE06 band edges of a bulk crystal in our DFT code, 2 runs (2 to 3 atoms): 8 to 11 s each on 16 vCPUs (Intel Xeon).", "r²SCAN+rVV10 relaxation of a slab in our DFT code, 3 runs (44 to 143 atoms): 48 to 1,062 s each on 16 vCPUs (AMD EPYC).", "r²SCAN+rVV10 single point of a slab in our DFT code, 3 runs (44 to 143 atoms): 61 to 305 s each on 16 vCPUs (AMD EPYC)."]}